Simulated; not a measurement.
{"formula": "K5EuTaP4", "space_group": "Cc", "property": "magnetic ground state among collinear orders", "method": {"name": "r²SCAN+rVV10", "program": "dft", "known_error": "On compounds whose moments are Eu's in our tests, it told rightly whether a magnet has a net moment or is an antiferromagnet in 40 of 65, gave a net moment to 25 of the 51 antiferromagnets, and gave moments to all 6 that have no magnetic order. Its competing phases and elements may have used any of our builds. Put on one zero, their energies agreed within 0.13 meV per atom in nine of ten, but about one magnetic run in fifty ended in another state."}, "notes": ["The moments are spins alone, and a site's is that within a sphere whose radius is about 0.4 of its atom's shortest bond.", "The values with spin–orbit coupling rest on a further run, with no atom moved and the spins started along c. All the others leave it out.", "r²SCAN can make the volume of a compound of divalent Eu 5% too small.", "r²SCAN puts europium's filled 4f states too high, so the real gap may be much wider than r²SCAN's.", "The ground state's two gaps alone don't show whether spin–orbit coupling has inverted the bands.", "With spin–orbit coupling a gap in r²SCAN+rVV10 is usually too narrow, unless the bands are inverted, so it needn't be nearer the real one than the gap without."], "caution": "Some of these results are doubtful; see the notes after them.", "values": {"magnetic_order": "ferromagnetic", "kind_of_order_is_decided_in_this_method": false, "net_moment_μB_per_formula_unit": 7.0, "magnetisation_T": 0.25, "site_moments_μB": {"Eu": 6.84}, "with_spin_orbit": {"sizes_of_spin_moments_μB": {"Eu": 6.81}, "net_spin_moment_μB_per_formula_unit": 6.98}, "without_it_on_the_same_k_points": {"sizes_of_spin_moments_μB": {"Eu": 6.84}, "net_spin_moment_μB_per_formula_unit": 7.0}, "list_of_orders": [{"order": "parallel spins", "energy_meV_per_magnetic_atom": 0}, {"order": "spins opposed in none of the Eu–Eu pairs at 6.11 Å and all at 9.06 Å", "energy_meV_per_magnetic_atom": 0.1}, {"order": "spins opposed in half of the Eu–Eu pairs at 6.11 Å and none at 9.06 Å", "energy_meV_per_magnetic_atom": 0.5}, {"order": "spins opposed in half of the Eu–Eu pairs at 6.11 Å and all at 9.06 Å", "energy_meV_per_magnetic_atom": 0.6}, {"order": "spins opposed in all of the Eu–Eu pairs at 6.11 Å and half at 9.06 Å", "energy_meV_per_magnetic_atom": 0.7}]}, "structure": {"cell": {"a": 9.996, "b": 17.508, "c": 7.603, "beta": 93.66}, "sites": [["K", "4a", 0, 0.029, 0], ["K", "4a", 0.0069, 0.3615, 0.316], ["K", "4a", 0.2295, 0.4289, 0.7685], ["K", "4a", 0.2933, 0.0681, 0.344], ["K", "4a", 0.2963, 0.265, 0.4987], ["Eu", "4a", 0.2019, 0.235, 0.0084], ["Ta", "4a", 0.0034, 0.1698, 0.6049], ["P", "4a", 0.0211, 0.1737, 0.2915], ["P", "4a", 0.1972, 0.1077, 0.7395], ["P", "4a", 0.2981, 0.3919, 0.1736], ["P", "4a", 0.4982, 0.2017, 0.2157]], "relaxed_in": "r²SCAN+rVV10", "starting_structure": "a guess, made by putting other elements into another crystal's structure, and relaxing or resizing it with learned potentials"}, "ground_state": {"method": "r²SCAN+rVV10", "program": "dft", "energy_above_hull_meV_per_atom": 0}, "notes_on_the_results": {"notes": ["By their coarse meshes of k-points, the list's energies can be several meV off.", "The lowest orders that were compared lie within 1 meV per magnetic atom of each other, so in this method the crystal would order only below about 10 K, if at all, unless other pairs of spins couple more strongly.", "The magnetic order is undecided, since the lowest states are too close to rank with confidence. One of them has opposed spins and no net moment, and the values are for another.", "This is the lowest state found from nine collinear starts. The list's distances and energies, per Eu, are from rougher runs with fewer k-points, on the structure relaxed from parallel spins. With the full k-points, and relaxed only where that promised a gain, the best other state lies 0.1 meV per Eu higher. The list leaves out further states, from +0.9 up."]}}